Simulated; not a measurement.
{"material": "P6₃/mmc Ti₂AlN(0001) on P-43m Cu₃TaS₄(110)", "family": "metals on semiconductors and insulators", "design": {"substrate": "Cu3TaS4", "film": "Ti2AlN", "fit": 1}, "method": "One abrupt interface between two stoichiometric slabs in vacuum, at 0 K, with the film strained to the substrate. Indices are on the axes of each space group's standard setting. Each crystal was relaxed beforehand in r²SCAN+rVV10 in VASP. The learned potential PET-MAD ranked its faces and endings, and with D3 chose the arrangement, and but for magnetic metals and some other magnets set the film's thinning and inner displacements and each slab's far face, which DFT holds as they are. r²SCAN+rVV10 in our DFT code (PAW, 480 eV, dipole correction) relaxed up to 6 Å on each side of the interface, and the same atoms of each slab alone, for up to three pairs of endings. The values are those of the pair with the highest work of separation less the cost of its two cuts, which is the potential's less what the bare slabs gain in DFT. Band edges are those of the unstrained bulk crystals in HSE06, plus any spin–orbit shift from r²SCAN in VASP, lined up by the atoms' potentials in each slab's middle, and followed to the interface along any field there.", "check_against_measurements": {"summary": "The barriers were compared with published measurements on 249 pairs, whatever face was measured and with a pair's two barriers related by its measured gap, and were 0.45 eV off for electrons and 0.53 for holes (root mean square), with the largest misses on wide gaps. Their differences between two substrates under one metal beat predicting none, though for electrons only narrowly without the gaps of over 5 eV, but those between two metals on one substrate didn't: they were 0.44 eV off against 0.38, though 70% of those measured at 0.2 eV or more had the right sign. The works were compared with those of 62 pairs, mostly from liquid drops on ceramics or glass and then raised by 28% (the median by which the solid metals' calculated surface energies exceed their liquids' measured surface tensions), and were 0.76 J/m² too high on average, most of all on nitrides, SiC and diamond, and their differences were worse than predicting none (1.04 against 0.54 J/m²). The dipole is unchecked. Where two metals' barriers were calculated to differ by 0.65 eV or more, the measured difference was typically a third of that, so a ranking of metals is the calculation's, and may not hold in real contacts. The 25 electron barriers that were calculated at 0.6 eV or less, with 1.5 eV or more for holes, were 0.5 eV too low on average. About a fifth of the library was added after this comparison: most of its magnets, ordered alloys and semimetals, every crystal of over 24 atoms, and those with Pr, Nd or a noble gas. Eleven electron barriers with those metals, seven of them Cr's, were then 0.77 eV off, or 0.43 without Cr on BN, which was 2.2 eV too low. Three more were stopped unfinished.", "properties": {"electron barrier": {"bar": "missed, with an error in a change of substrate of 0.63 eV, against a bar of 0.40 and 1.31 for predicting no change", "least_change_taken_as_resolved": "0.65 eV"}, "hole barrier": {"bar": "missed, with an error in a change of substrate of 0.80 eV, against a bar of 0.40 and 1.71 for predicting no change", "least_change_taken_as_resolved": "0.8 eV"}}, "failed": {"a barrier's change between two metals on one substrate": "an error of 0.44 eV, against a bar of 0.40 and 0.38 for predicting no change", "work of separation": "an error in a change of 1.04 J/m², against a bar of 0.45 and 0.54 for predicting no change"}}, "known_limit": "Against measurements of liquid metals on crystals with a gap, this method's works of separation did worse than predicting no change. They are those of ideal, clean faces, and can be many times the measured ones, above all on diamond, SiC and nitrides.", "warnings": ["Nothing tests how far the two crystals would react in time, or whether this interface could be grown. Other faces, endings or oxygen contents can give very different values."], "caution": "Some of these results are doubtful; see the notes after them.", "substrate": {"formula": "Cu3TaS4", "space_group": "P-43m", "lattice_lengths_A": [5.448, 5.448, 5.448], "face": "(110)", "cells_in_the_ending": 1, "outer_planes_before_relaxing": "CuS, CuTaS₂ at 1.9 Å (the cut goes through a plane of Cu₂S₂, and leaves it partly filled, with CuS)", "on_the_relaxed_bare_face": "each element's outermost atom lies at a depth of 0.0 Å for S, 0.4 Å for Cu and 1.8 Å for Ta", "hse06_gap_eV": 2.85, "r2scan_rvv10_gap_without_spin_orbit_coupling_eV": 2.06, "spin_orbit_coupling_included": true, "bare_ionisation_energy_eV": 5.61, "bare_electron_affinity_eV": 2.76}, "film": {"formula": "Ti2AlN", "space_group": "P6_3/mmc", "lattice_lengths_A": [2.975, 2.975, 13.605], "face": "(0001)", "cells_in_the_ending": 1, "outer_planes_before_relaxing": "Ti, N at 1.2 Å, Ti at 2.3 Å", "on_the_relaxed_bare_face": "each element's outermost atom lies at a depth of 0.0 Å for Ti, 1.1 Å for N and 4.5 Å for Al", "note": "The lattice lengths are the unstrained crystal's, and the bare levels the strained film's.", "bare_work_function_eV": 4.87}, "fit": "11 cells of Ti₂AlN(0001) on 2 of Cu₃TaS₄(110), with [5-4-10] along [1-10], in 84.0 Å² and 168 atoms; the film is strained by +3.0% and −3.4% in the plane and +0.2% along its normal", "values": {"electron_barrier_eV": 0.79, "hole_barrier_eV": 2.06, "work_of_separation_J_per_m2": 3.05, "shortest_distance_across_A": 2.34, "interface_dipole_eV": 1.32}, "standard_errors": {}, "definitions": {"electron_barrier_eV": "The substrate's conduction edge less the Fermi level.", "hole_barrier_eV": "The Fermi level less the substrate's valence edge.", "work_of_separation_J_per_m2": "The energy to part the interface into two relaxed slabs, with the film still strained.", "shortest_distance_across_A": "The shortest distance between an atom of the substrate and one of the film.", "interface_dipole_eV": "How far joining raises the film's levels against the substrate's, from where a common vacuum level puts them."}, "search": ["the learned potential PET-MAD, with D3's dispersion, relaxed 64 placings of 2 pairs of endings, and has a work of separation of 3.73 J/m² for this one", "Cu₃TaS₄ ends, before relaxing and in one cell of its face, in CuS, CuTaS₂ at 1.9 Å (the cut goes through a plane of Cu₂S₂, and leaves it partly filled, with CuS)", "Ti₂AlN ends, before relaxing and in one cell of its face, in Ti, N at 1.2 Å, Ti at 2.3 Å"], "other_endings": [], "bonding": "shortest distance across 2.34 Å (Ti–S, the film's atom first); contacts within 1.17 times their covalent radii and 0.7 Å of both atoms' shortest: Ti–S 21.4 per nm² at 2.34–2.72 Å, Ti–Cu 9.5 per nm² at 2.56–2.93 Å, Ti–Ta 7.1 per nm² at 2.73–3.13 Å", "structure": {"cell_A": [[0.0, 7.705, 0.0], [-10.896, 0.0, 0.0], [0.0, 0.0, 44.8]], "symbols": "Cu S Cu Ta S S S Cu Cu S Cu Ta S S S Cu Cu S Cu Ta S S S Cu Cu S Cu Ta S S S Cu Cu S Cu Ta S S S Cu Cu S Cu Ta S S S Cu Cu S Cu Ta S S S Cu Cu S Cu Ta S S S Cu Cu S Cu Ta S S S Cu Cu S Cu Ta S S S Cu Al Ti N Ti Al Ti N Ti Al Ti N Ti Al Ti N Ti Al Ti N Ti Al Ti N Ti Al Ti N Ti Al Ti N Ti Al Ti N Ti Al Ti N Ti Al Ti N Ti Al Ti N Ti Al Ti N Ti Al Ti N Ti Al Ti N Ti Al Ti N Ti Al Ti N Ti Al Ti N Ti Al Ti N Ti Al Ti N Ti Al Ti N Ti Al Ti N Ti", "substrate_atoms": 80, "positions_from_the_learned_potential_A": [[-2.48, 6.0, 7.44], [-1.28, 4.21, 6.98], [-5.43, 3.92, 8.9], [-2.71, 3.85, 8.8], [-4.05, 5.8, 8.99], [-4.08, 2.04, 8.84], [-1.41, 3.8, 10.72], [-2.8, 1.92, 10.76], [-2.67, 5.72, 10.84], [-1.39, 7.7, 10.84], [-5.45, 0.0, 12.72], [-2.72, 0.0, 12.72], [-4.06, 1.89, 12.72], [-4.06, 5.82, 12.72], [-1.39, 0.0, 14.6], [-2.72, 5.78, 14.64], [-2.72, 1.93, 14.64], [-1.39, 3.85, 14.68], [-5.45, 3.85, 16.57], [-2.72, 3.85, 16.57], [-4.06, 5.74, 16.57], [-4.06, 1.97, 16.57], [-1.39, 3.85, 18.45], [-2.72, 1.93, 18.49], [-2.72, 5.78, 18.49], [-1.39, 0.0, 18.53], [-5.45, 0.0, 20.42], [-2.72, 0.0, 20.42], [-4.06, 1.89, 20.42], [-4.06, 5.82, 20.42], [-1.32, 7.44, 22.26], [-2.33, 5.32, 21.92], [-2.85, 1.67, 22.44], [-1.34, 3.33, 22.42], [-4.77, 5.02, 22.52], [-2.96, 3.74, 24.21], [-4.48, 5.9, 24.64], [-3.29, 1.16, 24.69], [-1.28, 5.31, 24.87], [-0.54, 0.05, 24.42], [-7.93, 6.0, 7.44], [-6.72, 4.21, 6.98], [-10.88, 3.92, 8.9], [-8.16, 3.85, 8.8], [-9.49, 5.8, 8.99], [-9.53, 2.04, 8.84], [-6.86, 3.8, 10.72], [-8.24, 1.92, 10.76], [-8.12, 5.72, 10.84], [-6.84, 7.7, 10.84], [0.0, 0.0, 12.72], [-8.17, 0.0, 12.72], [-9.51, 1.89, 12.72], [-9.51, 5.82, 12.72], [-6.84, 0.0, 14.6], [-8.17, 5.78, 14.64], [-8.17, 1.93, 14.64], [-6.84, 3.85, 14.68], [0.0, 3.85, 16.57], [-8.17, 3.85, 16.57], [-9.51, 5.74, 16.57], [-9.51, 1.97, 16.57], [-6.84, 3.85, 18.45], [-8.17, 1.93, 18.49], [-8.17, 5.78, 18.49], [-6.84, 0.0, 18.53], [0.0, 0.0, 20.42], [-8.17, 0.0, 20.42], [-9.51, 1.89, 20.42], [-9.51, 5.82, 20.42], [-6.8, 0.17, 22.29], [-8.31, 5.9, 22.35], [-7.93, 2.23, 22.12], [-6.81, 4.21, 21.87], [-0.29, 2.55, 24.32], [-7.34, 4.28, 24.18], [-9.07, 5.96, 24.64], [-8.8, 2.42, 24.5], [-5.43, 3.02, 24.69], [-6.5, 0.12, 24.5], [-6.2, 6.52, 37.82], [-4.89, 7.65, 35.58], [-6.55, 0.4, 34.41], [-6.22, 6.46, 33.25], [-4.91, 7.61, 31.04], [-6.22, 6.46, 28.81], [-6.53, 0.39, 27.67], [-4.83, 7.62, 26.44], [-4.22, 4.42, 37.82], [-2.91, 5.55, 35.58], [-4.57, 6.0, 34.41], [-4.24, 4.36, 33.25], [-2.92, 5.5, 31.04], [-4.26, 4.36, 28.85], [-4.59, 6.01, 27.71], [-2.96, 5.52, 26.56], [-5.21, 1.62, 37.82], [-3.9, 2.75, 35.58], [-5.56, 3.2, 34.41], [-5.23, 1.56, 33.25], [-3.92, 2.7, 31.04], [-5.24, 1.54, 28.81], [-5.58, 3.18, 27.7], [-3.91, 2.7, 26.57], [-1.25, 5.12, 37.82], [-10.84, 6.25, 35.58], [-1.59, 6.7, 34.41], [-1.27, 5.06, 33.25], [-10.85, 6.21, 31.04], [-1.26, 5.09, 28.86], [-1.58, 6.72, 27.68], [-10.8, 6.28, 26.51], [-2.24, 2.32, 37.82], [-0.93, 3.45, 35.58], [-2.58, 3.9, 34.41], [-2.26, 2.26, 33.25], [-0.94, 3.4, 31.04], [-2.25, 2.26, 28.86], [-2.61, 3.91, 27.76], [-0.99, 3.51, 26.58], [-3.23, 7.22, 37.82], [-1.92, 0.64, 35.58], [-3.58, 1.1, 34.41], [-3.25, 7.16, 33.25], [-1.93, 0.6, 31.04], [-3.23, 7.15, 28.84], [-3.56, 1.08, 27.73], [-1.88, 0.68, 26.54], [-9.17, 5.82, 37.82], [-7.87, 6.95, 35.58], [-9.52, 7.4, 34.41], [-9.19, 5.76, 33.25], [-7.88, 6.91, 31.04], [-9.19, 5.77, 28.82], [-9.49, 7.42, 27.62], [-7.81, 6.9, 26.51], [-10.17, 3.02, 37.82], [-8.86, 4.15, 35.58], [-10.51, 4.6, 34.41], [-10.18, 2.96, 33.25], [-8.87, 4.1, 31.04], [-10.17, 2.97, 28.81], [-10.51, 4.63, 27.67], [-8.88, 4.13, 26.47], [-0.26, 0.21, 37.82], [-9.85, 1.34, 35.58], [-0.6, 1.8, 34.41], [-0.28, 0.16, 33.25], [-9.86, 1.3, 31.04], [-0.25, 0.17, 28.82], [-0.6, 1.83, 27.69], [-9.9, 1.38, 26.44], [-7.19, 3.72, 37.82], [-5.89, 4.85, 35.58], [-7.54, 5.3, 34.41], [-7.21, 3.66, 33.25], [-5.9, 4.8, 31.04], [-7.22, 3.65, 28.81], [-7.53, 5.28, 27.66], [-5.84, 4.79, 26.45], [-8.18, 0.92, 37.82], [-6.88, 2.05, 35.58], [-8.53, 2.5, 34.41], [-8.2, 0.86, 33.25], [-6.89, 2.0, 31.04], [-8.21, 0.86, 28.78], [-8.52, 2.5, 27.64], [-6.89, 2.0, 26.4]], "relaxed_positions_A": [[-2.48, 6.0, 7.44], [-1.28, 4.21, 6.98], [-5.43, 3.92, 8.9], [-2.71, 3.85, 8.8], [-4.05, 5.8, 8.99], [-4.08, 2.04, 8.84], [-1.41, 3.8, 10.72], [-2.8, 1.92, 10.76], [-2.67, 5.72, 10.84], [-1.39, 7.7, 10.84], [-5.45, 0.0, 12.72], [-2.72, 0.0, 12.72], [-4.06, 1.89, 12.72], [-4.06, 5.82, 12.72], [-1.39, 0.0, 14.6], [-2.72, 5.78, 14.64], [-2.72, 1.93, 14.64], [-1.39, 3.85, 14.68], [-5.45, 3.85, 16.57], [-2.72, 3.85, 16.57], [-4.06, 5.74, 16.57], [-4.06, 1.97, 16.57], [-1.39, 3.85, 18.45], [-2.72, 1.93, 18.49], [-2.72, 5.78, 18.49], [-1.39, 0.0, 18.53], [-5.45, 0.0, 20.42], [-2.72, 0.0, 20.42], [-4.06, 1.89, 20.42], [-4.06, 5.82, 20.42], [-1.32, 7.39, 22.26], [-2.38, 5.32, 21.96], [-2.74, 1.63, 22.49], [-1.3, 3.34, 22.35], [-4.77, 4.74, 22.53], [-2.92, 3.73, 24.23], [-4.3, 5.95, 24.57], [-3.26, 1.2, 24.7], [-1.22, 5.3, 24.87], [-0.56, 0.17, 24.42], [-7.93, 6.0, 7.44], [-6.72, 4.21, 6.98], [-10.88, 3.92, 8.9], [-8.16, 3.85, 8.8], [-9.49, 5.8, 8.99], [-9.53, 2.04, 8.84], [-6.86, 3.8, 10.72], [-8.24, 1.92, 10.76], [-8.12, 5.72, 10.84], [-6.84, 7.7, 10.84], [0.0, 0.0, 12.72], [-8.17, 0.0, 12.72], [-9.51, 1.89, 12.72], [-9.51, 5.82, 12.72], [-6.84, 0.0, 14.6], [-8.17, 5.78, 14.64], [-8.17, 1.93, 14.64], [-6.84, 3.85, 14.68], [0.0, 3.85, 16.57], [-8.17, 3.85, 16.57], [-9.51, 5.74, 16.57], [-9.51, 1.97, 16.57], [-6.84, 3.85, 18.45], [-8.17, 1.93, 18.49], [-8.17, 5.78, 18.49], [-6.84, 0.0, 18.53], [0.0, 0.0, 20.42], [-8.17, 0.0, 20.42], [-9.51, 1.89, 20.42], [-9.51, 5.82, 20.42], [-6.81, 0.15, 22.3], [-8.26, 5.88, 22.37], [-8.01, 2.17, 22.22], [-6.85, 4.12, 21.84], [-0.24, 2.66, 24.31], [-7.4, 4.22, 24.18], [-9.08, 5.94, 24.66], [-8.8, 2.32, 24.51], [-5.41, 3.03, 24.67], [-6.4, -0.77, 24.39], [-6.21, 6.55, 37.87], [-4.9, 7.68, 35.64], [-6.56, 0.44, 34.47], [-6.23, 6.5, 33.3], [-4.91, 7.64, 31.09], [-6.22, 6.52, 28.83], [-6.53, 0.45, 27.62], [-4.85, 7.68, 26.46], [-4.23, 4.45, 37.87], [-2.92, 5.58, 35.64], [-4.57, 6.04, 34.47], [-4.25, 4.4, 33.3], [-2.93, 5.54, 31.09], [-4.27, 4.44, 28.86], [-4.58, 6.07, 27.71], [-2.91, 5.57, 26.57], [-5.22, 1.65, 37.87], [-3.91, 2.78, 35.64], [-5.56, 3.24, 34.47], [-5.24, 1.6, 33.3], [-3.92, 2.74, 31.09], [-5.25, 1.6, 28.83], [-5.59, 3.25, 27.7], [-3.92, 2.75, 26.6], [-1.26, 5.15, 37.87], [-10.85, 6.28, 35.64], [-1.6, 6.74, 34.47], [-1.27, 5.1, 33.3], [-10.86, 6.24, 31.09], [-1.27, 5.14, 28.89], [-1.59, 6.78, 27.7], [-10.8, 6.32, 26.5], [-2.25, 2.35, 37.87], [-0.94, 3.48, 35.64], [-2.59, 3.94, 34.47], [-2.26, 2.3, 33.3], [-0.95, 3.44, 31.09], [-2.26, 2.32, 28.9], [-2.61, 3.97, 27.79], [-1.0, 3.55, 26.62], [-3.24, 7.25, 37.87], [-1.93, 0.68, 35.64], [-3.58, 1.14, 34.47], [-3.26, 7.2, 33.3], [-1.94, 0.64, 31.09], [-3.24, 7.22, 28.86], [-3.58, 1.13, 27.75], [-1.88, 0.75, 26.57], [-9.18, 5.85, 37.87], [-7.87, 6.98, 35.64], [-9.53, 7.44, 34.47], [-9.2, 5.8, 33.3], [-7.89, 6.94, 31.09], [-9.19, 5.84, 28.84], [-9.5, 7.49, 27.64], [-7.84, 6.96, 26.51], [-10.17, 3.05, 37.87], [-8.87, 4.18, 35.64], [-10.52, 4.64, 34.47], [-10.19, 3.0, 33.3], [-8.88, 4.14, 31.09], [-10.17, 3.03, 28.86], [-10.52, 4.67, 27.7], [-8.86, 4.2, 26.48], [-0.27, 0.25, 37.87], [-9.86, 1.38, 35.64], [-0.61, 1.84, 34.47], [-0.28, 0.19, 33.3], [-9.87, 1.34, 31.09], [-0.26, 0.22, 28.85], [-0.6, 1.88, 27.73], [-9.92, 1.43, 26.49], [-7.2, 3.75, 37.87], [-5.89, 4.88, 35.64], [-7.55, 5.34, 34.47], [-7.22, 3.7, 33.3], [-5.9, 4.84, 31.09], [-7.22, 3.72, 28.83], [-7.53, 5.35, 27.67], [-5.83, 4.87, 26.39], [-8.19, 0.95, 37.87], [-6.88, 2.08, 35.64], [-8.54, 2.54, 34.47], [-8.21, 0.89, 33.3], [-6.9, 2.04, 31.09], [-8.19, 0.92, 28.81], [-8.53, 2.56, 27.67], [-6.9, 2.07, 26.4]], "largest_force_eV_per_A": 0.033}, "notes_on_the_results": {"warnings": ["Cu₃TaS₄'s bare levels, and so the dipole, are those of its partly filled plane, and may be far from a real surface's. So may the line-up, where the crystals hardly bond.", "The joined cell has rearranged, moving an atom of Cu in Cu₃TaS₄ by 3.5 Å, and another search could end elsewhere."]}, "run_times": ["structure search with the learned potential PET-MAD and D3 (168 atoms): 464 s on 16 vCPUs (AMD EPYC).", "r²SCAN+rVV10 potentials and edges of a bulk crystal in our DFT code (8 atoms): 9 s on 16 vCPUs (AMD EPYC).", "HSE06 band edges of a bulk crystal in our DFT code (8 atoms): 15 s on 16 vCPUs (AMD EPYC).", "r²SCAN+rVV10 relaxation of a slab in our DFT code, 3 runs (80 to 168 atoms): 45 to 1,680 s each on 16 vCPUs (AMD EPYC, Intel Xeon).", "r²SCAN+rVV10 single point of a slab in our DFT code, 3 runs (80 to 168 atoms): 39 to 932 s each on 16 vCPUs (Intel Xeon)."]}